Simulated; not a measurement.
{"property": "energy of slip along a plane", "host": "Os", "host_structure": "hcp", "slip": "slip by 1/3[1 -1 0 0] on (0 0 0 1)", "condition": "+2% of biaxial strain", "series": ["The slip by 1/3[1 -1 0 0] on (0 0 0 1) in hcp Os, by biaxial strain"], "definition": "It's the generalised stacking-fault energy: the excess over the perfect crystal, for each unit of area, as the crystal above a plane slips on that below. Its highest value is the unstable fault energy, and isn't a dislocation's Peierls barrier. On the straight path the atoms and the cell relax only along the normal. No atom relaxes along the vector, and the plane keeps its smallest cell, so a lower route may exist. The strain lies in the fault's plane, and the crystal is free along the normal.", "method": "r²SCAN, with plane waves and PAW, in a leaning periodic cell of 10 atoms with no vacuum, and one slip plane in its 21 Å. The learned potential PET-MAD mapped 77 shifts, up to 0.6 Å to either side of the straight path, in the unstrained neutral crystal. It found no route over 4% lower, and r²SCAN's top fell by under 2% when it was shaken and freed sideways. The plane waves faded out smoothly about a cutoff of 540 eV, with Gaussian smearing of 0.2 eV, and energies are taken to zero width. It was relaxed on 16×16×2 k-points, and its energy is on 31×31×4. The DFT code's search for lower electronic states ran on each final structure, and included magnetic ones. PBEsol, RPBE and LDA repeated the highest points and the end as single points on r²SCAN's structures, at 330, 330 and 330 eV. The structures were scaled by 0.997 for PBEsol, 1.010 for RPBE and 0.992 for LDA, which brings the pure host to that functional's own volume. There is no spin–orbit coupling, and no vibration or temperature. Neighbours are listed out to 3.26 Å, or to 1.22 times the nearest one's distance if that is more.", "known_errors": "The energy of slip hasn't been checked against measurements. Cells half as long again moved six curves' tops by 0.3% on average. A search on a wider grid, with about four times the points, found no lower unbroken path for any of 20 curves drawn at random. The effect of strain or of carriers hasn't been checked against measurements.", "geometry_r2SCAN": {"vector_in_the_printed_cells_ang": [0.0, 1.612, 0.0], "its_length_ang": 1.612, "gap_between_the_atomic_planes_ang": 2.136}, "straight_path": {"highest_energy_mJ_per_m2": {"r2SCAN": 1403, "PBEsol": 1393, "RPBE": 1258, "LDA": 1421}, "agreement": "The methods agree on the sign. They span 163, or 12% of their mean size.", "its_share_of_the_vector": 0.56, "steepest_slope_r2SCAN_GPa": 25.3, "curve_r2SCAN": {"share_of_the_vector": [0.1, 0.2, 0.3, 0.4, 0.5, 0.56, 0.6, 0.7, 0.8, 0.9, 1.0], "energy_mJ_per_m2": [139, 482, 882, 1204, 1375, 1403, 1392, 1287, 1120, 972, 912], "restoring_stress_GPa": [16.21, 24.55, 23.4, 15.54, 5.6, 0.03, -3.23, -9.11, -10.61, -7.12, 0.0], "expansion_along_the_normal_ang": [0.01, 0.03, 0.06, 0.1, 0.12, 0.12, 0.13, 0.12, 0.1, 0.09, 0.09], "shortest_distance_across_the_plane_ang": ["Os–Os 2.64", "Os–Os 2.64", "Os–Os 2.66", "Os–Os 2.69", "Os–Os 2.71", "Os–Os 2.71", "Os–Os 2.72", "Os–Os 2.71", "Os–Os 2.71", "Os–Os 2.73", "Os–Os 2.76"]}, "at_the_highest_point_r2SCAN": {"on_the_coarser_mesh_mJ_per_m2": 1440, "nearest_inequivalent_atoms": [{"element": "Os", "height_ang": -5.39, "neighbours_ang": "3 Os at 2.667, 3 Os at 2.687, 6 Os at 2.793", "bader_charge_e": 0.0}, {"element": "Os", "height_ang": -3.27, "neighbours_ang": "3 Os at 2.652, 3 Os at 2.667, 6 Os at 2.793", "bader_charge_e": 0.03}, {"element": "Os", "height_ang": -1.16, "neighbours_ang": "3 Os at 2.652, 2 Os at 2.713, 6 Os at 2.793", "bader_charge_e": -0.03}], "cell_ang": [[2.793, 0.0, 0.0], [1.396, 2.419, 0.0], [0.0, 0.903, 21.484]], "atoms_ang": ["Os 1.396 0.806 0.989", "Os 2.793 1.612 3.139", "Os 1.396 0.806 5.263", "Os 2.793 1.612 7.369", "Os 1.396 1.709 9.693", "Os 2.793 2.515 11.799", "Os 1.396 1.709 13.923", "Os 2.793 2.515 16.073", "Os 1.396 1.709 18.210", "Os 2.793 2.515 20.336"]}}, "energy_at_the_straight_path's_end_mJ_per_m2": {"r2SCAN": 912, "PBEsol": 876, "RPBE": 807, "LDA": 894}, "perfect_crystal_r2SCAN": {"space_group": "P6_3/mmc (194)", "unstrained_cell_to_which_the_indices_refer": {"a_ang": 2.738, "b_ang": 2.738, "c_ang": 4.318, "alpha": 90.0, "beta": 90.0, "gamma": 120.0}, "bulk_modulus_at_fixed_shape_and_sites_GPa": 427, "stress_xx_yy_zz_GPa_tension_positive": [15.8, 15.8, 0.0], "atoms": [{"element": "Os", "neighbours_ang": "6 Os at 2.676, 6 Os at 2.793", "bader_charge_e": 0.0}]}, "run_times": ["r²SCAN relaxation of the perfect crystal, in the DFT code (2 atoms): 24 s on 8 vCPUs (AMD EPYC).", "a search of paths of slip on the learned potential PET-MAD (6 atoms): 15 s on 16 vCPUs (AMD EPYC).", "r²SCAN single points of the perfect crystal, in the DFT code (10 atoms): 142 s on 8 vCPUs (Intel Xeon).", "r²SCAN relaxations and single points along a slip, in the DFT code, 2 runs (10 atoms): 279 to 3,642 s each on 16 vCPUs (AMD EPYC 9755, Intel Xeon 6975P-C).", "r²SCAN relaxations and single points along a slip, in the DFT code, in which at least one calculation stopped for want of memory (10 atoms): 861 s on 16 vCPUs (Intel Xeon).", "PBEsol search for the perfect crystal's volume, in the DFT code (2 atoms): 12 s on 8 vCPUs (AMD EPYC).", "PBEsol single points on r²SCAN's structures, in the DFT code (10 atoms): 222 s on 16 vCPUs (Intel Xeon).", "RPBE search for the perfect crystal's volume, in the DFT code (2 atoms): 15 s on 8 vCPUs (AMD EPYC).", "RPBE single points on r²SCAN's structures, in the DFT code (10 atoms): 204 s on 16 vCPUs (AMD EPYC 9755).", "LDA search for the perfect crystal's volume, in the DFT code (2 atoms): 12 s on 8 vCPUs (AMD EPYC).", "LDA single points on r²SCAN's structures, in the DFT code (10 atoms): 152 s on 16 vCPUs (AMD EPYC)."]}